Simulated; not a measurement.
{"reaction": "AlH(CH3)2 + Al(C2H5)3 → Al(C2H5)(CH3)2 + AlH(C2H5)2", "what": "Exchange of ligands in the gas: H on Al changes places with C2H5 on the Al of Al(C2H5)3.", "about": "One reaction of two uncharged molecules in the gas. The first is a precursor for atomic layer or chemical vapour deposition, a fragment of one or the product of its earlier exchanges, and the other a co-reactant, etchant, by-product or radical that it may meet. Such reactions run where doses overlap, and are only analogues of those on a surface. The reaction was listed by rule, so the same pair may react faster in another way, and its molecules may never have been made. Each is taken as a monomer, though some, such as BH3 and many of Al's, dimerise. Formulas show which atoms are joined, and no multiple bonds.", "method": {"program": "PySCF 2.15.1, in Gaussian basis sets with density fitting. Elements beyond Kr have scalar-relativistic core potentials, and lighter ones no relativity.", "search": "The learned potential OrbMol-v2 searched each molecule's shapes, conformers and spins. It sought the path from random guesses with the bonds half made, and by drawing the free molecules together, and followed each saddle down on both sides. Isomers of one complex are taken to interconvert freely.", "structures": "The lowest few forms of each molecule and the lowest path's saddles were relaxed in ωB97X-D3(BJ), in def2-TZVP with def2-SVP on C and H. So were that path's intermediates, and the reactants' complex and the deepest one where the potential binds them by over 34 kJ/mol, in one whole spin. That functional also gave the harmonic vibrations (by finite differences), the dipoles, the Mayer bond orders and the Hirshfeld charges, whose free atoms are spherical, spin-restricted Hartree–Fock ones.", "energies": "Single points on those structures in def2-TZVPD, with no counterpoise correction. ωB97M-V is the main method, and each molecule has the spin that is lowest in it. Open shells are unrestricted, and so is a singlet saddle, pair's complex or molecule with a partly filled d shell, where ωB97X-D3(BJ) finds that lower. Those states were tested for stability only in that functional, from which the others start. The d⁰ molecules of Cr, Ru and Os were tested too, unless a doubt says otherwise, but are taken as open shells only where all four functionals prefer that by 8 kJ/mol or more, since exact exchange favours it. Other singlet molecules are restricted and untested. r²SCAN has no exact exchange, and usually puts barriers too low. Spin–orbit coupling is left out, but for the levels of free O, OH and halogen atoms, which are from separate first-order PBE0 runs in our DFT code.", "CCSD(T)": "On restricted Hartree–Fock orbitals with a frozen core, in def2-TZVPP, plus MP2's change on going to def2-QZVPP. It isn't extrapolated to a complete basis. Transition metals' outer s and p shells, and the d shells of Ga to Br and In to I, are correlated in these valence bases with no counterpoise correction, which overbinds their saddles and complexes (by up to 26 kJ/mol, or 39%, in a few tests in MP2).", "thermal_terms": "Ideal gases at 1 bar, of rigid rotors with unscaled harmonic vibrations, each in one conformer. The entropy of modes under about 100 cm⁻¹ is damped by Grimme's formula. All the methods share these terms.", "rates": "Transition-state theory from the free reactants over each saddle, with Eckart's tunnelling. That is in series with their meeting, as hard spheres 5 Å across, and with the products' parting, by detailed balance with such a meeting (or for a single product, with its falling apart at kT/h). They're forward rates, in the limit of high pressure, with any complex in a steady state. An error of 10 kJ/mol changes one eightfold at 300 °C. The shared entropies' error can be tenfold too, and isn't in the spread."}, "known_errors": ["Against measurements on small molecules, ωB97M-V missed three of our five marks. Its reaction enthalpies are off by 7 kJ/mol on average (8%) in 27 cases with no transition metal, which passed, and by 20 (24%) in 14 with one, which missed. Its 16 rates of abstraction are off threefold on average, which passed. Its 12 other rates are off twentyfold, and their changes between like cases by 106%, which missed. The worst are its only two of transition metals: Ti(NMe2)4 with NH3 is ten million times too slow, for no known reason, and Fe(CO)4 with H2, which changes spin, 20,000 times too fast. Its 20 activation energies are off by 7 kJ/mol (42%), which missed. In that order CCSD(T), which lacks that Ti case, is off by 6%, 16%, elevenfold, eightfold and 21%. Four more cases have no calculated rate. Nearly all the rates are of silanes and germanes, and none is of Mo, W, Ru, Rh or Ir, nor of an exchange between centres, a silylation, an addition to an oxo or a transfer of O.", "In 47 random cases with a rate, most of them small, a separate search from other random starts gave one over ten times higher in 1 (2%), by 300,000 times, and over ten times lower in 2.", "DFT refines only the potential's lowest saddle for a stage, unless that fails. "], "molecules": {"AlH(CH3)2": {"spin": "singlet", "reacting_bonds": ["Al–H 1.59 Å, order 0.94"], "charges_e": ["Al +0.55"], "dipole_D": 0.75, "symmetry_number": 2}, "Al(C2H5)3": {"spin": "singlet", "reacting_bonds": ["Al–C 1.96 Å, order 1.03"], "charges_e": ["Al +0.57"], "dipole_D": 0.0, "symmetry_number": 3}, "Al(C2H5)(CH3)2": {"spin": "singlet", "reacting_bonds": ["Al–C 1.96 Å, order 1.01"], "charges_e": ["Al +0.58"], "dipole_D": 0.1, "symmetry_number": 1}, "AlH(C2H5)2": {"spin": "singlet", "reacting_bonds": ["Al–H 1.60 Å, order 0.95"], "charges_e": ["Al +0.54"], "dipole_D": 0.71, "symmetry_number": 1}}, "reaction_enthalpy_at_298_K_kJ_mol": {"ωB97M-V": 0.2, "PW6B95-D3(BJ)": 0.1, "PBE0-D3(BJ)": 0.1, "r²SCAN-D4": 0.2, "CCSD(T)": 0.5, "range": "0.4 kJ/mol, of values near zero", "signs": "too near zero to tell"}, "of_which_zero_point_kJ_mol": 0.4, "reaction_entropy_at_298_K_J_mol_K": 13.5, "ωB97M-V_reaction_free_energy_at_1_bar_kJ_mol": {"100 °C": -5.0, "200 °C": -6.7, "300 °C": -8.4, "400 °C": -10.1}, "paths": [{"whole_spin": "singlet", "tries": 100, "path": "The lowest found. A lower one may exist.", "stages": [{"no_barrier": "On the potential the free reactants can fall together into an intermediate with both the old and the new bonds with no barrier. ωB97X-D3(BJ) single points at 25 places on that approach, from +8 to -150 kJ/mol over those molecules in their lowest spins, show none over 4 kJ/mol, though one between two of them wouldn't show, and that functional and basis tend to bind more than ωB97M-V does."}, {"no_barrier": "On the potential the free products can fall together into an intermediate with both the old and the new bonds with no barrier. ωB97X-D3(BJ) single points at 21 places on that approach, from +4 to -151 kJ/mol over those molecules in their lowest spins, show none over 4 kJ/mol, though one between two of them wouldn't show, and that functional and basis tend to bind more than ωB97M-V does."}], "lowest_complexes_found": [{"what": "an intermediate with both the old and the new bonds", "enthalpy_over_the_free_reactants_at_298_K_kJ_mol": {"ωB97M-V": -115.7, "PW6B95-D3(BJ)": -125.0, "PBE0-D3(BJ)": -127.5, "r²SCAN-D4": -127.8, "range": "12.1 kJ/mol, 10% of their mean size", "signs": "agree"}, "entropy_at_298_K_J_mol_K": -193.4, "parting": ["Al–H 1.72 Å, order 0.47", "Al–C 2.14 Å, order 0.57"], "forming": ["Al–C 2.16 Å, order 0.53", "Al–H 1.73 Å, order 0.46"], "other_bonds_between_the_two": ["Al–Al 2.57 Å, order 0.23"], "charge_on_the_first_reactants_atoms_e": -0.05}, {"what": "the products' complex", "enthalpy_over_the_free_reactants_at_298_K_kJ_mol": {"ωB97M-V": -115.4, "PW6B95-D3(BJ)": -125.8, "PBE0-D3(BJ)": -127.0, "r²SCAN-D4": -126.8, "range": "11.6 kJ/mol, 9% of their mean size", "signs": "agree"}, "entropy_at_298_K_J_mol_K": -193.8, "parting": ["Al–H 1.74 Å, order 0.45", "Al–C 3.74 Å, order 0.00"], "forming": ["Al–C 1.97 Å, order 1.06", "Al–H 1.73 Å, order 0.47"], "other_bonds_between_the_two": ["Al–Al 2.57 Å, order 0.26", "C–Al 2.13 Å, order 0.60"], "charge_on_the_first_reactants_atoms_e": 0.1}, {"what": "the reactants' complex", "enthalpy_over_the_free_reactants_at_298_K_kJ_mol": {"ωB97M-V": -89.8, "PW6B95-D3(BJ)": -96.4, "PBE0-D3(BJ)": -99.6, "r²SCAN-D4": -100.2, "range": "10.4 kJ/mol, 11% of their mean size", "signs": "agree"}, "entropy_at_298_K_J_mol_K": -205.5, "parting": ["Al–H 1.59 Å, order 0.99", "Al–C 2.15 Å, order 0.54"], "forming": ["Al–C 2.13 Å, order 0.56", "Al–H 3.34 Å, order 0.00"], "other_bonds_between_the_two": ["Al–Al 2.54 Å, order 0.21", "C–Al 2.13 Å, order 0.62"], "charge_on_the_first_reactants_atoms_e": -0.02}]}], "rates": {"no_saddle": "The methods enter only by the reaction's free energy, so their agreement says nothing of the rate's error.", "°C": [100, 200, 300, 400], "log10_rate_constant_cm3_per_molecule_and_s": {"hard spheres": [-9.5, -9.5, -9.4, -9.4]}, "ωB97M-V_log10_chance_per_collision": [-0.1, -0.1, -0.1, -0.1], "ωB97M-V_limited_at_300_°C_by": "the reactants' meeting, so this is only a ceiling, and the need to line up can make the real rate far lower"}, "run_times": ["search over shapes, conformers and spins, with the learned potential OrbMol-v2, 4 runs (10 to 22 atoms): 15 to 98 s each on 4 vCPUs (AMD EPYC).", "ωB97X-D3(BJ) relaxations and vibrations, and single points in four functionals, in PySCF, 3 runs (10 to 16 atoms): 106 to 486 s each on 4 vCPUs (AMD EPYC, Intel Xeon).", "ωB97X-D3(BJ) relaxations and vibrations, and single points in four functionals, in PySCF (22 atoms): 856 s on 8 vCPUs (AMD EPYC).", "search for a reaction's path, with the learned potential OrbMol-v2 (32 atoms): 1,239 s on 16 vCPUs (AMD EPYC).", "ωB97X-D3(BJ) single points along a path, in PySCF, 2 runs (32 atoms): 592 to 598 s each on 8 vCPUs (Intel Xeon).", "ωB97X-D3(BJ) relaxation of a complex, its vibrations, and single points in four functionals, in PySCF, 3 runs (32 atoms): 2,956 to 3,921 s each on 8 vCPUs (AMD EPYC, Intel Xeon).", "CCSD(T) in a triple-zeta basis, and MP2 in that and a quadruple-zeta one, in PySCF (10 atoms): 158 s on 4 vCPUs (AMD EPYC).", "CCSD(T) in a triple-zeta basis, and MP2 in that and a quadruple-zeta one, in PySCF (22 atoms): 1,993 s on 32 vCPUs (AMD EPYC).", "CCSD(T) in a triple-zeta basis, and MP2 in that and a quadruple-zeta one, in PySCF, 2 runs (16 atoms): 647 to 735 s each on 16 vCPUs (AMD EPYC)."]}